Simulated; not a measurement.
{"subject": "Diffusion of Ir's own atoms along the coincidence interface of Ir(111) with N-terminated wurtzite AlN(000-1)", "series": ["Solutes and the host's own atoms diffusing along the coincidence interface of Ir(111) with N-terminated wurtzite AlN(000-1), in which the moving element changes", "Diffusion of the host's own atoms along interfaces of Ir (fcc), in which the liner or cap changes"], "method": "Plane-wave PAW r²SCAN, at a cutoff of 570 eV, with no spin–orbit coupling, zero-point energy, tunnelling or entropy. The periodic cell has 141 sites and one defect, 9.4 Å from its images. Its size is fixed, as are the atoms at its second interface, 13.2 Å away through the Ir and 10.3 Å on the other side. The perfect crystal's cell has 108 sites, and meshes that are about as dense. A learned potential proposed the defect's forms and the hops between them, some of several atoms at once, from 4.5 Å into the Ir, where heights are negative, to 1.0 Å beyond the interface. An optimiser of ours then relaxed on r²SCAN's forces the forms that might be lowest, and the forms and saddles of the lowest routes, aiming at 0.03 eV/Å, on 6 k-points and with a Gaussian smearing of 0.25 eV. Those runs had no spin. Each relaxed hop was traced from end to end, in steps that move no atom by more than about 1 Å, so a short one may have no points but its ends and its top. No frequencies were calculated. Each energy is a single point on 31 k-points, with a search for lower electronic states, extrapolated from a smearing of 0.15 eV. There the program solves a few k-points and interpolates to the rest, and the search's trials take a coarser mesh. The other methods are such single points on r²SCAN's deciding structures, on 31 k-points, scaled to their own volume of Ir: PBEsol (480 eV, lengths × 0.9959) and RPBE (480 eV, lengths × 1.011). Lengths, charges and moments are r²SCAN's. A route is a chain of hops that carries the defect on without end, at least partly along the named direction, and its migration barrier is its highest point over that defect's lowest form. An activation energy adds the cost of forming that defect, with the host's atoms taken from or given to the perfect crystal.", "known_errors": "In random cases without a gap, a second search, twice as hard and on another potential, changed the easiest direction's value by 0.03 eV on average (2% of the mean value), and by over 0.1 eV in 4 of 32, and the other direction's by 0.02 eV on average (1% of the mean value), and by over 0.1 eV in 3 of 32. In tests, mostly of metals' grain boundaries, a new search in a cell of about twice the area changed the easiest direction's value by 0.15 eV on average (8% of the mean value), and by over 0.1 eV in 7 of 12, and the other direction's by 0.13 eV on average (6% of the mean value), and by over 0.1 eV in 3 of 11. One ordered boundary or interface at 0 K isn't a real one, which is more disordered and has many routes.", "lab_check": "This sort missed its lab check, of activation energies along wires' interfaces. Differences between liners or caps were off by 0.39 eV, or 128% of their measured size. Real liners and caps are often amorphous, and ours are crystals.", "clean_interface": {"method": "r²SCAN", "surface_cells_of_wire_and_partner": [4, 3], "angle_between_their_shortest_lattice_vectors_deg": 30.0, "wire_strain_percent": 0, "partner_principal_strains_percent": [1.0, 1.0], "wire_thickness_A": 13.2, "partner_thickness_A": 10.2, "wire_atoms_in_a_full_layer": 12, "wire_atoms_added_at_the_interface": -3, "wires_outer_layers": [{"atoms": 9, "spacing_from_the_partners_first_layer_A": 2.0}], "pairs_across_the_interface": {"Ir-Al": {"shortest_A": 3.0, "within_3.14_A": {"pairs_per_nm2": 23.4, "mean_A": 3.01}}, "Ir-N": {"shortest_A": 2.09, "within_2.54_A": {"pairs_per_nm2": 11.7, "mean_A": 2.09}}}, "work_of_parting_one_layer_within_the_wire_J_m2": 5.05, "found_by": "learned potentials' searches over translations and the number of the wire's atoms, with the lowest forms relaxed in r²SCAN. The orientation and termination were chosen, and the interface was kept sharp."}, "in_the_perfect_crystal": [{"defect": "the Ir vacancy", "searched": {"PET-MAD": {"starts": 5, "forms": 1, "paths": 1}, "r²SCAN": {"forms": 1, "paths": 1}}, "forms": [{"form": "A", "emptiest_Ir_site_before_it_was_emptied": {"neighbours_A": {"Ir": [2.72, 2.72, 2.72, 2.72, 2.72, 2.72, 2.72, 2.72, 2.72, 2.72, 2.72, 2.72]}, "next_atom_beyond_those_A": 3.84, "Voronoi_volume_A3": 14.2}, "nearest_atom_to_that_site_now_A": 2.68, "over_the_lowest_form_eV": {"r²SCAN": 0.0}}], "formation_energy_eV": {"r²SCAN": 1.67, "PBEsol": 1.91, "RPBE": 1.58}, "main_hops": [{"hop": 1, "between_forms": ["A", "A"], "atoms_that_move_A": [["Ir", 2.64]], "Ir_at_the_top": {"neighbours_A": {"Ir": [2.49, 2.49, 2.49, 2.49, 2.9, 2.9, 2.9, 2.91]}, "next_atom_beyond_those_A": 3.6, "Voronoi_volume_A3": 17.7, "Bader_charge_e": 0.09}, "top_over_its_two_ends_eV": {"r²SCAN": [2.66, 2.66]}, "top_over_the_lowest_form_eV": {"r²SCAN": 2.66}}], "lowest_route_in_any_direction": {"hops_in_a_repeat": 1, "repeat_A": 2.72, "highest_hop": 1, "migration_barrier_eV": {"r²SCAN": 2.66, "PBEsol": 2.8, "RPBE": 2.49}}}, {"defect": "the Ir interstitial", "searched": {"PET-MAD": {"starts": 36, "forms": 2, "paths": 62}, "r²SCAN": {"forms": 2, "paths": 1}}, "forms": [{"form": "A", "Ir_atom_farthest_off_a_site": {"neighbours_A": {"Ir": [2.2, 2.39, 2.39, 2.4, 2.4, 2.76, 2.89, 2.91, 2.91, 2.93]}, "next_atom_beyond_those_A": 3.8, "Voronoi_volume_A3": 12.7, "from_the_nearest_Ir_site_A": 1.1, "Bader_charge_e": -0.03}, "host_atoms_well_off_their_sites": 2, "over_the_lowest_form_eV": {"r²SCAN": 0.0}}, {"form": "B", "Ir_atom_farthest_off_a_site": {"neighbours_A": {"Ir": [2.22, 2.22, 2.22, 2.22]}, "next_atom_beyond_those_A": 3.19, "Voronoi_volume_A3": 13.6, "from_the_nearest_Ir_site_A": 1.66, "Bader_charge_e": 0.2}, "host_atoms_well_off_their_sites": 1, "over_the_lowest_form_eV": {"r²SCAN": 1.78}}], "formation_energy_eV": {"r²SCAN": 9.38, "PBEsol": 9.79, "RPBE": 8.62}, "main_hops": [{"hop": 1, "between_forms": ["A", "A"], "atoms_that_move_A": [["Ir", 1.17], ["Ir", 0.82], ["Ir", 0.81]], "Ir_at_the_top": {"neighbours_A": {"Ir": [2.23, 2.32, 2.36, 2.36, 2.41, 2.56]}, "next_atom_beyond_those_A": 2.98, "Voronoi_volume_A3": 12.6, "Bader_charge_e": 0.02}, "top_over_its_two_ends_eV": {"r²SCAN": [0.09, 0.09]}, "top_over_the_lowest_form_eV": {"r²SCAN": 0.09}}], "lowest_route_in_any_direction": {"hops_in_a_repeat": 2, "repeat_A": 3.84, "highest_hop": 1, "migration_barrier_eV": {"r²SCAN": 0.09, "PBEsol": 0.12, "RPBE": 0.1}}}], "at_the_interface": [{"defect": "the Ir vacancy", "searched": {"PET-MAD": {"starts": 15, "forms": 5, "paths": 34}, "r²SCAN": {"forms": 5, "paths": 2, "further_tops_looked_at": 2}}, "forms": [{"form": "A", "emptiest_Ir_site_before_it_was_emptied": {"height_A": -1.0, "neighbours_A": {"N": [2.09]}, "next_atom_beyond_those_A": 2.55, "Voronoi_volume_A3": 15.9}, "nearest_atom_to_that_site_now_A": 2.19, "over_the_lowest_form_eV": {"r²SCAN": 0.0}}, {"form": "B", "emptiest_Ir_site_before_it_was_emptied": {"height_A": -3.14, "neighbours_A": {"Ir": [2.55, 2.69, 2.7, 2.7, 2.7, 2.73, 2.73, 2.74, 2.74, 2.75, 2.79]}, "next_atom_beyond_those_A": 3.59, "Voronoi_volume_A3": 15.0}, "nearest_atom_to_that_site_now_A": 2.37, "over_the_lowest_form_eV": {"r²SCAN": 0.02}}, {"form": "C", "emptiest_Ir_site_before_it_was_emptied": {"height_A": -3.11, "neighbours_A": {"Ir": [2.64, 2.64, 2.64, 2.69, 2.69, 2.69, 2.75, 2.75, 2.75, 2.75, 2.75, 2.75]}, "next_atom_beyond_those_A": 3.86, "Voronoi_volume_A3": 14.0}, "nearest_atom_to_that_site_now_A": 2.54, "over_the_lowest_form_eV": {"r²SCAN": 0.57}}, {"form": "D", "emptiest_Ir_site_before_it_was_emptied": {"height_A": -3.14, "neighbours_A": {"Ir": [2.55, 2.69, 2.7, 2.7, 2.7, 2.73, 2.73, 2.74, 2.74, 2.75, 2.79]}, "next_atom_beyond_those_A": 3.59, "Voronoi_volume_A3": 15.0}, "nearest_atom_to_that_site_now_A": 2.13, "host_atoms_well_off_their_sites": 1, "over_the_lowest_form_eV": {"r²SCAN": 0.61}}, {"form": "E", "emptiest_Ir_site_before_it_was_emptied": {"height_A": -3.14, "neighbours_A": {"Ir": [2.55, 2.69, 2.7, 2.7, 2.7, 2.73, 2.73, 2.74, 2.74, 2.75, 2.79]}, "next_atom_beyond_those_A": 3.59, "Voronoi_volume_A3": 15.0}, "nearest_atom_to_that_site_now_A": 2.34, "host_atoms_well_off_their_sites": 1, "over_the_lowest_form_eV": {"r²SCAN": 0.84}}], "formation_energy_eV": {"r²SCAN": 1.83, "PBEsol": 1.9, "RPBE": 1.52}, "main_hops": [{"hop": 1, "between_forms": ["A", "A"], "atoms_that_move_A": [["Ir", 2.82]], "Ir_at_the_top": {"height_A": -1.03, "neighbours_A": {"N": [2.09]}, "next_atom_beyond_those_A": 2.55, "Voronoi_volume_A3": 18.5, "Bader_charge_e": 0.22}, "top_over_its_two_ends_eV": {"r²SCAN": [1.08, 1.08]}, "top_over_the_lowest_form_eV": {"r²SCAN": 1.08}}, {"hop": 2, "between_forms": ["A", "A"], "atoms_that_move_A": [["Ir", 2.83]], "Ir_at_the_top": {"height_A": -0.94, "neighbours_A": {"N": [2.06], "Ir": [2.41, 2.48], "Al": [2.7]}, "next_atom_beyond_those_A": 2.95, "Voronoi_volume_A3": 18.7, "Bader_charge_e": 0.24, "moment_muB": 0.26}, "top_over_its_two_ends_eV": {"r²SCAN": [1.46, 1.46]}, "top_over_the_lowest_form_eV": {"r²SCAN": 1.46}}], "lowest_route_along_[-101]": {"hops_in_a_repeat": 2, "repeat_A": {"[-101]": 2.72, "[1-21]": 4.71}, "highest_hop": 2, "migration_barrier_eV": {"r²SCAN": 1.46, "PBEsol": 1.53, "RPBE": 1.38}}, "lowest_route_along_[1-21]": {"hops_in_a_repeat": 2, "repeat_A": {"[-101]": 2.72, "[1-21]": 4.71}, "highest_hop": 2, "migration_barrier_eV": {"r²SCAN": 1.46, "PBEsol": 1.53, "RPBE": 1.38}}}, {"defect": "the Ir interstitial", "searched": {"PET-MAD": {"starts": 76, "forms": 10, "paths": 279}, "r²SCAN": {"forms": 6, "paths": 3, "further_tops_looked_at": 5}}, "forms": [{"form": "A", "Ir_atom_farthest_off_a_site": {"height_A": -1.12, "neighbours_A": {"Ir": [2.58, 2.58, 2.58, 2.6, 2.61, 2.61, 2.92, 2.92, 2.92], "Al": [2.67], "N": [2.86, 2.86, 2.86]}, "next_atom_beyond_those_A": 3.75, "Voronoi_volume_A3": 14.1, "from_the_nearest_Ir_site_A": 2.46, "Bader_charge_e": 0.06}, "host_atoms_well_off_their_sites": 1, "over_the_lowest_form_eV": {"r²SCAN": 0.0}}, {"form": "B", "Ir_atom_farthest_off_a_site": {"height_A": -1.13, "neighbours_A": {"Ir": [2.58, 2.58, 2.59, 2.59, 2.6, 2.6, 2.99, 3.01], "Al": [2.68], "N": [2.73, 2.89, 2.89]}, "next_atom_beyond_those_A": 3.73, "Voronoi_volume_A3": 15.0, "from_the_nearest_Ir_site_A": 2.39, "Bader_charge_e": 0.02}, "host_atoms_well_off_their_sites": 2, "over_the_lowest_form_eV": {"r²SCAN": 0.82}}, {"form": "C", "Ir_atom_farthest_off_a_site": {"height_A": -1.12, "neighbours_A": {"Ir": [2.53, 2.59, 2.6, 2.6, 2.6, 2.61, 2.8, 2.84, 3.03], "Al": [2.68], "N": [2.69, 2.94, 2.95]}, "next_atom_beyond_those_A": 3.73, "Voronoi_volume_A3": 14.0, "from_the_nearest_Ir_site_A": 2.34, "Bader_charge_e": 0.03}, "host_atoms_well_off_their_sites": 2, "over_the_lowest_form_eV": {"r²SCAN": 0.98}}, {"form": "D", "Ir_atom_farthest_off_a_site": {"height_A": -1.15, "neighbours_A": {"Ir": [2.55, 2.58, 2.58, 2.59, 2.6, 2.61, 2.92], "N": [2.56, 2.95, 3.02], "Al": [2.68]}, "next_atom_beyond_those_A": 3.67, "Voronoi_volume_A3": 15.5, "from_the_nearest_Ir_site_A": 1.41, "Bader_charge_e": -0.01}, "host_atoms_well_off_their_sites": 7, "over_the_lowest_form_eV": {"r²SCAN": 2.09}}, {"form": "E", "Ir_atom_farthest_off_a_site": {"height_A": -1.24, "neighbours_A": {"Ir": [2.54, 2.54, 2.54, 2.56, 2.56, 2.56], "Al": [2.75], "N": [2.9, 2.9, 2.9]}, "next_atom_beyond_those_A": 3.66, "Voronoi_volume_A3": 16.2, "from_the_nearest_Ir_site_A": 1.61, "Bader_charge_e": -0.08}, "host_atoms_well_off_their_sites": 4, "over_the_lowest_form_eV": {"r²SCAN": 2.46}}, {"form": "F", "Ir_atom_farthest_off_a_site": {"height_A": -1.08, "neighbours_A": {"N": [2.27], "Ir": [2.51, 2.6, 2.61, 2.61, 2.64, 2.67, 2.9]}, "next_atom_beyond_those_A": 3.01, "Voronoi_volume_A3": 15.1, "from_the_nearest_Ir_site_A": 1.41, "Bader_charge_e": 0.12}, "host_atoms_well_off_their_sites": 7, "over_the_lowest_form_eV": {"r²SCAN": 2.49}}], "formation_energy_eV": {"r²SCAN": 0.57, "PBEsol": 0.32, "RPBE": 0.58}, "main_hops": [{"hop": 1, "between_forms": ["A", "A"], "atoms_that_move_A": [["Ir", 2.87], ["Ir", 2.52]], "Ir_at_the_top": {"height_A": -0.76, "neighbours_A": {"N": [2.28, 2.45, 2.92], "Ir": [2.44, 2.45, 2.56, 2.57], "Al": [2.76]}, "next_atom_beyond_those_A": 2.99, "Voronoi_volume_A3": 15.3, "Bader_charge_e": 0.2}, "top_over_its_two_ends_eV": {"r²SCAN": [2.36, 2.36]}, "top_over_the_lowest_form_eV": {"r²SCAN": 2.36}}], "lowest_route_along_[-101]": {"hops_in_a_repeat": 1, "repeat_A": {"[-101]": 2.72, "[1-21]": 4.71}, "highest_hop": 1, "migration_barrier_eV": {"r²SCAN": 2.36, "PBEsol": 2.49, "RPBE": 2.25}}, "lowest_route_along_[1-21]": {"hops_in_a_repeat": 1, "repeat_A": {"[-101]": 2.72, "[1-21]": 4.71}, "highest_hop": 1, "migration_barrier_eV": {"r²SCAN": 2.36, "PBEsol": 2.49, "RPBE": 2.25}}}], "result": {"in the perfect crystal": {"carried_in_r²SCAN_by": "the Ir vacancy", "activation_energy_eV": {"r²SCAN": 4.33, "PBEsol": 4.71, "RPBE": 4.07}}, "along [-101]": {"carried_in_r²SCAN_by": "the Ir interstitial", "activation_energy_eV": {"r²SCAN": 2.93, "PBEsol": 2.81, "RPBE": 2.84}}, "along [1-21]": {"carried_in_r²SCAN_by": "the Ir interstitial", "activation_energy_eV": {"r²SCAN": 2.93, "PBEsol": 2.81, "RPBE": 2.84}}, "easiest_direction_less_the_perfect_crystal_eV": {"r²SCAN": -1.39, "PBEsol": -1.89, "RPBE": -1.23}, "agreement": "The methods agree on the sign. In r²SCAN, PBEsol and RPBE the activation energy is lower along the interface. They span 0.66 eV, or 35% of the largest.", "log10_rates": {"about": "The common logarithm of (kT/h) exp(−E/kT), per second, with that activation energy as E. The prefactor is assumed, and entropies and correlation are left out, so it may be off by a few powers of ten.", "at_100_C": {"easiest direction": {"r²SCAN": -26.7, "PBEsol": -25.1, "RPBE": -25.5, "spread": 1.6}, "perfect crystal": {"r²SCAN": -45.6, "PBEsol": -50.7, "RPBE": -42.1, "spread": 8.6}}, "at_400_C": {"easiest direction": {"r²SCAN": -8.8, "PBEsol": -7.9, "RPBE": -8.1, "spread": 0.9}, "perfect crystal": {"r²SCAN": -19.3, "PBEsol": -22.1, "RPBE": -17.3, "spread": 4.8}}}}, "structures": {"of": "the Ir interstitial, at the interface, relaxed in r²SCAN", "cell_A": [[8.1561, 4.7089, 0.0], [-8.1561, 4.7089, 0.0], [0.0, 0.0, 23.4527]], "interface_at_z_A": 11.73, "symbols": "N N N Al Al Al N N N Al Al Al N N N Al Al Al Ir Ir Ir Ir Ir Ir Ir Ir Ir Ir Ir Ir N N N Al Al Al N N N Al Al Al N N N Al Al Al N N N Al Al Al N N N Al Al Al N N N Al Al Al N N N Al Al Al N N N Al Al Al N N N Al Al Al Ir Ir Ir Ir Ir Ir Ir Ir Ir Ir Ir Ir Ir Ir Ir Ir Ir Ir Ir Ir Ir Ir Ir Ir Ir Ir Ir Ir Ir Ir Ir Ir Ir Ir Ir Ir Ir Ir Ir Ir Ir Ir Ir Ir Ir Ir Ir Ir Ir Ir Ir Ir Ir Ir Ir Ir Ir Ir", "lowest_form_A": [[-0.91, 4.7, 20.17], [4.53, 1.56, 20.08], [1.81, 3.13, 20.09], [0.01, 3.1, 20.73], [2.68, 4.7, 20.73], [2.74, 1.59, 20.73], [-3.63, 9.41, 20.17], [1.81, 6.27, 20.08], [-0.91, 7.84, 20.09], [-2.7, 7.81, 20.73], [-0.04, 9.41, 20.73], [0.02, 6.3, 20.73], [1.81, 9.41, 20.17], [7.25, 6.27, 20.08], [4.53, 7.84, 20.09], [2.73, 7.81, 20.73], [5.4, 9.41, 20.73], [5.45, 6.3, 20.73], [0.44, 2.36, 23.18], [-0.91, 4.7, 23.17], [1.83, 4.71, 23.18], [3.16, 2.33, 23.18], [-2.28, 7.07, 23.18], [-3.63, 9.41, 23.17], [-0.89, 9.42, 23.18], [0.45, 7.04, 23.18], [3.16, 7.07, 23.18], [1.81, 9.41, 23.17], [4.55, 9.42, 23.18], [5.88, 7.04, 23.18], [-0.04, 3.13, 12.72], [0.02, 0.03, 12.74], [2.74, 1.54, 12.72], [-0.9, 4.7, 13.29], [4.53, 1.57, 13.31], [1.81, 3.14, 13.16], [-0.9, 4.7, 15.18], [4.53, 1.57, 15.2], [1.81, 3.13, 15.11], [0.01, 3.14, 15.74], [2.72, 4.69, 15.74], [2.71, 1.57, 15.74], [0.0, 3.14, 17.64], [2.72, 4.7, 17.64], [2.71, 1.56, 17.64], [-0.91, 4.7, 18.23], [4.53, 1.57, 18.2], [1.81, 3.13, 18.21], [-2.76, 7.84, 12.74], [-2.7, 4.75, 12.78], [0.02, 6.24, 12.74], [-3.63, 9.4, 13.29], [1.81, 6.27, 13.31], [-0.91, 7.84, 13.18], [-3.63, 9.41, 15.18], [1.81, 6.27, 15.2], [-0.91, 7.84, 15.12], [-2.71, 7.85, 15.74], [0.0, 9.4, 15.74], [-0.01, 6.28, 15.74], [-2.72, 7.85, 17.64], [0.0, 9.41, 17.64], [-0.01, 6.27, 17.64], [-3.63, 9.41, 18.24], [1.81, 6.27, 18.2], [-0.91, 7.84, 18.21], [2.67, 7.84, 12.78], [2.73, 4.74, 12.72], [5.46, 6.23, 12.78], [1.81, 9.42, 13.29], [7.26, 6.27, 13.31], [4.53, 7.84, 13.28], [1.81, 9.42, 15.18], [7.25, 6.27, 15.2], [4.53, 7.84, 15.16], [2.71, 7.85, 15.75], [5.44, 9.41, 15.75], [5.43, 6.27, 15.75], [2.72, 7.85, 17.64], [5.44, 9.41, 17.64], [5.43, 6.27, 17.64], [1.81, 9.41, 18.24], [7.25, 6.27, 18.2], [4.53, 7.84, 18.21], [1.82, 1.56, 1.93], [0.44, 3.91, 1.93], [-2.27, 3.93, 1.93], [4.53, 1.56, 1.94], [3.17, 0.77, 4.15], [1.81, 3.13, 4.12], [-0.92, 3.14, 4.15], [0.46, 0.79, 4.14], [1.8, 4.7, 6.36], [3.17, 2.36, 6.36], [0.46, 2.34, 6.36], [-0.91, 4.71, 6.36], [3.16, 3.89, 8.6], [4.53, 1.59, 8.6], [1.79, 1.58, 8.6], [0.48, 3.93, 8.6], [-0.7, 3.13, 10.73], [0.31, 0.55, 10.73], [3.07, 0.96, 10.73], [-0.9, 6.27, 1.93], [-2.28, 8.62, 1.92], [-4.99, 8.64, 1.93], [1.81, 6.27, 1.94], [0.46, 5.48, 4.14], [-0.91, 7.84, 4.12], [-3.64, 7.84, 4.14], [-2.26, 5.49, 4.15], [-0.9, 9.41, 6.35], [0.45, 7.06, 6.35], [-2.27, 7.06, 6.35], [-3.62, 9.41, 6.36], [0.44, 8.6, 8.57], [1.79, 6.25, 8.6], [-0.93, 6.3, 8.57], [-2.23, 8.64, 8.57], [-3.35, 7.84, 10.73], [-2.34, 5.36, 10.73], [0.32, 5.73, 10.73], [4.54, 6.26, 1.93], [3.16, 8.62, 1.92], [0.45, 8.64, 1.92], [7.25, 6.27, 1.94], [5.89, 5.48, 4.15], [4.53, 7.84, 4.11], [1.8, 7.85, 4.15], [3.18, 5.49, 4.15], [4.53, 9.41, 6.35], [5.89, 7.06, 6.35], [3.17, 7.05, 6.34], [1.81, 9.41, 6.36], [5.94, 8.61, 8.55], [7.28, 6.26, 8.6], [4.49, 6.24, 8.55], [3.17, 8.68, 8.55], [1.96, 7.84, 10.73], [3.07, 5.31, 10.73], [5.81, 5.61, 10.73], [4.53, -1.57, 10.6]], "top_of_the_easiest_route_A": [[-0.91, 4.7, 20.17], [4.53, 1.56, 20.08], [1.81, 3.13, 20.09], [0.01, 3.1, 20.73], [2.68, 4.7, 20.73], [2.74, 1.59, 20.73], [-3.63, 9.41, 20.17], [1.81, 6.27, 20.08], [-0.91, 7.84, 20.09], [-2.7, 7.81, 20.73], [-0.04, 9.41, 20.73], [0.02, 6.3, 20.73], [1.81, 9.41, 20.17], [7.25, 6.27, 20.08], [4.53, 7.84, 20.09], [2.73, 7.81, 20.73], [5.4, 9.41, 20.73], [5.45, 6.3, 20.73], [0.44, 2.36, 23.18], [-0.91, 4.7, 23.17], [1.83, 4.71, 23.18], [3.16, 2.33, 23.18], [-2.28, 7.07, 23.18], [-3.63, 9.41, 23.17], [-0.89, 9.42, 23.18], [0.45, 7.04, 23.18], [3.16, 7.07, 23.18], [1.81, 9.41, 23.17], [4.55, 9.42, 23.18], [5.88, 7.04, 23.18], [-0.08, 3.22, 12.78], [0.01, 0.1, 12.75], [2.68, 1.76, 12.88], [-0.94, 4.8, 13.28], [4.5, 1.7, 13.33], [1.75, 3.32, 13.28], [-0.93, 4.78, 15.17], [4.52, 1.64, 15.21], [1.78, 3.25, 15.19], [-0.02, 3.22, 15.76], [2.72, 4.79, 15.75], [2.69, 1.66, 15.75], [-0.02, 3.19, 17.65], [2.72, 4.75, 17.64], [2.7, 1.61, 17.64], [-0.91, 4.74, 18.24], [4.52, 1.6, 18.2], [1.8, 3.18, 18.21], [-2.73, 7.92, 12.77], [-2.77, 4.86, 12.72], [0.03, 6.32, 12.76], [-3.62, 9.49, 13.3], [1.83, 6.4, 13.27], [-0.89, 7.91, 13.21], [-3.63, 9.48, 15.19], [1.82, 6.38, 15.16], [-0.91, 7.91, 15.14], [-2.71, 7.92, 15.76], [0.0, 9.47, 15.75], [-0.01, 6.34, 15.73], [-2.72, 7.89, 17.65], [0.0, 9.45, 17.64], [-0.01, 6.31, 17.63], [-3.63, 9.45, 18.24], [1.81, 6.32, 18.2], [-0.91, 7.88, 18.21], [2.71, 8.04, 12.62], [2.74, 4.86, 12.79], [5.46, 6.31, 12.74], [1.79, 9.58, 13.29], [7.25, 6.34, 13.32], [4.57, 7.89, 13.22], [1.81, 9.5, 15.17], [7.24, 6.34, 15.21], [4.53, 7.91, 15.12], [2.72, 7.94, 15.75], [5.43, 9.48, 15.75], [5.43, 6.34, 15.75], [2.72, 7.9, 17.64], [5.44, 9.45, 17.64], [5.42, 6.31, 17.64], [1.81, 9.46, 18.24], [7.24, 6.31, 18.2], [4.53, 7.88, 18.22], [1.82, 1.54, 1.92], [0.44, 3.89, 1.92], [-2.27, 3.92, 1.93], [4.53, 1.54, 1.94], [3.18, 0.73, 4.15], [1.82, 3.09, 4.11], [-0.91, 3.1, 4.16], [0.46, 0.75, 4.13], [1.82, 4.65, 6.34], [3.19, 2.29, 6.36], [0.46, 2.29, 6.35], [-0.9, 4.66, 6.35], [3.16, 3.78, 8.6], [4.54, 1.48, 8.62], [1.76, 1.48, 8.53], [0.46, 3.88, 8.55], [-0.55, 3.07, 10.74], [0.29, 0.52, 10.72], [2.61, 2.14, 10.83], [-0.9, 6.25, 1.92], [-2.28, 8.6, 1.92], [-4.99, 8.62, 1.92], [1.81, 6.25, 1.93], [0.46, 5.43, 4.14], [-0.91, 7.8, 4.13], [-3.64, 7.81, 4.15], [-2.26, 5.46, 4.15], [-0.91, 9.36, 6.33], [0.47, 7.02, 6.32], [-2.26, 7.01, 6.36], [-3.62, 9.36, 6.35], [0.44, 8.53, 8.56], [1.81, 6.16, 8.57], [-0.92, 6.23, 8.56], [-2.21, 8.59, 8.55], [-3.25, 7.88, 10.77], [-2.16, 5.34, 10.67], [0.34, 5.68, 10.74], [4.54, 6.25, 1.92], [3.16, 8.6, 1.92], [0.45, 8.62, 1.92], [7.25, 6.25, 1.94], [5.89, 5.44, 4.14], [4.54, 7.81, 4.12], [1.8, 7.8, 4.12], [3.18, 5.46, 4.14], [4.54, 9.35, 6.37], [5.89, 7.01, 6.36], [3.18, 7.0, 6.35], [1.82, 9.35, 6.34], [5.91, 8.51, 8.57], [7.25, 6.22, 8.59], [4.5, 6.2, 8.57], [3.19, 8.58, 8.55], [1.84, 7.71, 10.62], [3.04, 5.17, 10.74], [5.77, 5.72, 10.73], [3.72, -0.18, 10.97]]}, "run_times": ["search for forms and paths on the learned potential PET-MAD, 2 runs (140 to 142 atoms): 1,528 to 4,549 s each on 16 vCPUs (AMD EPYC).", "r²SCAN relaxations of forms, paths and saddles in the DFT code, 19 runs (107 to 142 atoms): 592 to 4,930 s each on 8 vCPUs (AMD EPYC, Intel Xeon).", "search for forms and paths on the learned potential PET-MAD, 12 runs (107 to 142 atoms): 1 to 502 s each on 8 vCPUs (AMD EPYC, Intel Xeon).", "r²SCAN single point, with a search for lower electronic states, in the DFT code, 13 runs (107 to 141 atoms): 40 to 82 s each on one H200.", "PBEsol stresses of the perfect crystal, for its lattice, in the DFT code (1 atoms): 5 s on 16 vCPUs (AMD EPYC).", "PBEsol single point, with a search for lower electronic states, in the DFT code, 9 runs (107 to 141 atoms): 20 to 29 s each on one H200.", "RPBE stresses of the perfect crystal, for its lattice, in the DFT code (1 atoms): 5 s on 16 vCPUs (AMD EPYC).", "RPBE single point, with a search for lower electronic states, in the DFT code, 9 runs (107 to 141 atoms): 21 to 27 s each on one H200.", "r²SCAN single point, with a search for lower electronic states, in the DFT code, 7 runs (142 atoms): 961 to 1,463 s each on 16 vCPUs (AMD EPYC 9755, Intel Xeon 6975P-C).", "PBEsol single point, with a search for lower electronic states, in the DFT code, 2 runs (142 atoms): 349 to 938 s each on 16 vCPUs (Intel Xeon).", "RPBE single point, with a search for lower electronic states, in the DFT code, 2 runs (142 atoms): 325 to 587 s each on 16 vCPUs (Intel Xeon).", "r²SCAN single point, with a search for lower electronic states, in the DFT code (109 atoms): 43 s on one H100."]}